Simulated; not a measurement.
{"formula": "Ba2TiSe2S2", "space_group": "I4/mmm", "property": "infrared spectrum", "method": {"name": "r²SCAN+rVV10, from the harmonic vibrations at Γ and the Born charges, with the response to a field in r²SCAN", "program": "dft", "known_error": "In our tests of r²SCAN on 200 measured infrared and Raman lines of 41 crystals, half of the frequencies were within 1.6% and nine in ten within 7%, soft ones worst, but no intensity was compared with a measurement."}, "notes": ["By symmetry, the optical modes are 2A1g + 2Eg, seen in Raman spectra alone; 3A2u + 4Eu, seen in infrared spectra alone; and B2u, seen in neither.", "Only a few kinds of bond are examined in naming a mode's motion, so it may also stretch others.", "The lines are at their harmonic, transverse frequencies, and a negative one is imaginary. Stability away from Γ wasn't calculated. Intensities are areas, averaged over directions and for a mole of the formula as it's written. A relative one has the largest as 100, and is null where symmetry forbids the line. Brackets give the direction of the field that is absorbed. Only the main shares of the kinetic energy are given."], "caution": "Some of these results are doubtful; see the notes after them.", "values": {"infrared_active_lines": 7, "strongest_line_cm-1": null}, "structure": {"cell": {"a": 4.782, "c": 16.252}, "sites": [["Ba", "4e", 0, 0, 0.3616], ["Ti", "2a", 0, 0, 0], ["Se", "4e", 0, 0, 0.1615], ["S", "4c", 0, 0.5, 0]], "relaxed_in": "r²SCAN+rVV10", "starting_structure": "a guess, made by putting other elements into another crystal's structure, and relaxing or resizing it with learned potentials"}, "ground_state": {"method": "r²SCAN+rVV10", "program": "dft", "energy_above_hull_meV_per_atom": 0, "magnetic_order": "none"}, "notes_on_the_results": {"notes": ["In r²SCAN+rVV10 the gap is only 0.05 eV, under our limit of 0.1 eV, below which the response to a field may not be converged. So the spectrum's numbers are only as calculated, and the instability is unsure too. None but the number of lines counts as a value.", "The mode at 119i cm⁻¹ would give the strongest line if its frequency were real.", "The Born charges, as means over directions and each element's atoms, are 2.66 for Ba, 9.07 for Ti, −3.07 for Se and −4.13 for S. A line's dipole needn't follow from the mean Born charges, since their principal values run from 5.17 to 11.02 for Ti, from −4.02 to −2.60 for Se and from −8.25 to −1.37 for S.", "An imaginary frequency means that in r²SCAN+rVV10 the crystal would distort along that vibration. Moving the atoms along the vibration at 119i cm⁻¹ would lower the space group to Imm2 or Fmm2, or further, depending on how its components are combined.", "The highest longitudinal wave lies at 378 cm⁻¹.", "The remaining notes are on the crystal's structure and ground state.", "In r²SCAN+rVV10, a gap as narrow as this crystal's is often half the real one, or less."]}, "run_times": {"this_property": ["r²SCAN+rVV10 finite-difference Γ-point phonons with their ground state (7 atoms, 243 k-points): 64 s on 16 vCPUs (Intel Xeon).", "r²SCAN DFPT permittivity and Born charges with their ground state (7 atoms, 243 k-points, 6,174-point k-mesh for the density and further k-points of its own for the field's response): 1.8 min on 16 vCPUs (Intel Xeon).", "Together these used 45 vCPU-minutes."]}}